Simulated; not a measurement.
{"formula": "HfZr3Ru4", "space_group": "R-3m", "property": "plasma frequency and Fermi velocity", "method": {"name": "r²SCAN", "program": "The DFT code and BoltzTraP2 26.3.1", "known_error": "In our tests on 28 metals, its plasma frequencies missed the measured ones by 13% in the median and were mostly too high, most of all in the magnets Fe and FeSn, at 1.7 and 2.6 times the measured."}, "caution": "Some of these results are doubtful; see the notes after them.", "structure": {"cell": {"a": 4.599, "c": 22.531}, "sites": [["Hf", "3a", 0, 0, 0], ["Zr", "3b", 0, 0, 0.5], ["Zr", "6c", 0, 0, 0.2505], ["Ru", "6c", 0, 0, 0.1246], ["Ru", "6c", 0, 0, 0.3746]], "relaxed_in": "r²SCAN", "starting_structure": "a guess, made by putting other elements into another crystal's structure, and relaxing or resizing it with learned potentials"}, "values": {"plasma_frequency_eV": null, "rms_fermi_velocity_1e5_m_per_s": null, "resistivity_times_mean_free_path_1e-16_ohm_m2": null}, "ground_state": {"method": "r²SCAN", "program": "dft", "energy_above_hull_meV_per_atom": 0, "magnetic_order": "none"}, "notes_on_the_results": {"notes": ["BoltzTraP2 interpolated the bands from 8570 irreducible k-points. The sums over the Fermi surface are at 300 K, without spin–orbit coupling. The plasma frequency is Drude's, unscreened. All electrons are taken to have one mean free path λ, which isn't calculated. Correlations that make electrons heavier are left out. The figures below failed a check, so they are only a guide, and aren't given as values.", "The plasma frequency is 4.24 eV in the ab plane and 4.25 along c, with a root mean square of 4.24. The root-mean-square velocity is 7.33 × 10⁵ m/s. On their own k-mesh, these sums have 0.22 states per eV and atom at the Fermi level.", "The resistivity times λ is 21.0 × 10⁻¹⁶ Ω m² in all directions.", "These figures aren't settled: between the two densest k-meshes that were used, the plasma frequency differs by 7%."]}, "run_times": {"this_property": ["r²SCAN single point with band energies, 2 runs (8 atoms, 392 k-points): 25 s (bands at 58 k-points) and 35 s (bands at 144 k-points) on 4 vCPUs (AMD EPYC).", "r²SCAN single point with band energies, 15 runs (8 atoms, 392 k-points): from 11 s (bands at 320 k-points) to 37 s (bands at 1,428 k-points) on 16 vCPUs (AMD EPYC), summing to 6.0 min.", "BoltzTraP2, band interpolation and Boltzmann transport, 5 runs (8 atoms, 4 bands): from 6 s (58 irreducible k-points) to 51 s (2,891 irreducible k-points) on 4 vCPUs (Intel Xeon), summing to 88 s.", "BoltzTraP2, band interpolation and Boltzmann transport (8 atoms, 4 bands, 8,570 irreducible k-points): 4.7 min on 32 vCPUs (Intel Xeon).", "Together these used 4.3 vCPU-hours."]}}